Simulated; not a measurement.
{"subject": "Diffusion of Pd along the coincidence interface of Cu(111) with Si-terminated 3C-SiC(111)", "series": ["Solutes and the host's own atoms diffusing along the coincidence interface of Cu(111) with Si-terminated 3C-SiC(111), in which the moving element changes", "Diffusion of Pd along interfaces of Cu (fcc), in which the liner or cap changes"], "method": "Plane-wave PAW r²SCAN, at a cutoff of 450 eV, with no spin–orbit coupling, zero-point energy, tunnelling or entropy. The periodic cell has 163 sites and one defect, 9.1 Å from its images. Its size is fixed, as are the atoms at its second interface, 14.4 Å away through the Cu and 10.3 Å on the other side. The perfect crystal's cell has 108 sites, and meshes that are about as dense. A learned potential proposed the defect's forms and the hops between them, some of several atoms at once, from 4.5 Å into the Cu, where heights are negative, to 1.0 Å beyond the interface. The guest wasn't tried on the sites of the SiC or inside that, where it may lie lower. An optimiser of ours then relaxed on r²SCAN's forces the forms that might be lowest, and the forms and saddles of the lowest routes, aiming at 0.03 eV/Å, on 6 k-points and with a Gaussian smearing of 0.25 eV. Those runs had no spin. Hops in which atoms pass from site to site in a ring round the cell were left out. Each relaxed hop was traced from end to end, in steps that move no atom by more than about 1 Å, so a short one may have no points but its ends and its top. No frequencies were calculated. Each energy is a single point on 34 k-points, with a search for lower electronic states, extrapolated from a smearing of 0.15 eV. There the program solves a few k-points and interpolates to the rest, and the search's trials take a coarser mesh. The other methods are such single points on r²SCAN's deciding structures, on 34 k-points, scaled to their own volume of Cu: PBEsol (390 eV, lengths × 0.9964) and RPBE (390 eV, lengths × 1.0269). Lengths, charges and moments are r²SCAN's. A route is a chain of hops that carries Pd on without end, at least partly along the named direction, and its migration barrier is its highest point over that defect's lowest form. A guest and its vacancy or extra atom travel together, within about half the cell's width, so routes on which they part are left out. Each activation energy counts from the lowest state in its own cell, so where the interface binds the mover it can have a higher one than the crystal and still carry more. An activation energy adds the cost of forming that defect from the lowest state of Pd in the same cell, with the host's atoms taken from or given to the perfect crystal.", "known_errors": "In random cases without a gap, a second search, twice as hard and on another potential, changed the easiest direction's value by 0.03 eV on average (2% of the mean value), and by over 0.1 eV in 4 of 32, and the other direction's by 0.02 eV on average (1% of the mean value), and by over 0.1 eV in 3 of 32. In tests, mostly of metals' grain boundaries, a new search in a cell of about twice the area changed the easiest direction's value by 0.15 eV on average (8% of the mean value), and by over 0.1 eV in 7 of 12, and the other direction's by 0.13 eV on average (6% of the mean value), and by over 0.1 eV in 3 of 11. One ordered boundary or interface at 0 K isn't a real one, which is more disordered and has many routes.", "lab_check": "This sort missed its lab check, of activation energies along wires' interfaces. Differences between liners or caps were off by 0.39 eV, or 128% of their measured size. Real liners and caps are often amorphous, and ours are crystals.", "clean_interface": {"method": "r²SCAN", "surface_cells_of_wire_and_partner": [13, 9], "angle_between_their_shortest_lattice_vectors_deg": 13.9, "wire_strain_percent": 0, "partner_principal_strains_percent": [-1.4, -1.4], "wire_thickness_A": 14.4, "partner_thickness_A": 10.3, "wire_atoms_in_a_full_layer": 13, "wire_atoms_added_at_the_interface": 0, "wires_outer_layers": [{"atoms": 13, "spacing_from_the_partners_first_layer_A": 2.2}], "pairs_across_the_interface": {"Cu-C": {"shortest_A": 2.81}, "Cu-Si": {"shortest_A": 2.33, "within_2.92_A": {"pairs_per_nm2": 26.4, "mean_A": 2.55}}}, "work_of_separation_J_m2": 3.3, "work_of_parting_one_layer_within_the_wire_J_m2": 2.95, "found_by": "learned potentials' searches over translations and the number of the wire's atoms, with the lowest forms relaxed in r²SCAN. The orientation and termination were chosen, and the interface was kept sharp."}, "in_the_perfect_crystal": [{"defect": "Pd on a site", "searched": {"PET-MAD": {"starts": 5, "forms": 1}, "r²SCAN": {"forms": 1}}, "forms": [{"form": "A", "Pd": {"neighbours_A": {"Cu": [2.57, 2.57, 2.57, 2.57, 2.57, 2.57, 2.57, 2.57, 2.57, 2.57, 2.57, 2.58]}, "next_atom_beyond_those_A": 3.57, "Voronoi_volume_A3": 12.0, "from_the_nearest_Cu_site_A": 0.0, "Bader_charge_e": -0.41}, "over_the_lowest_form_eV": {"r²SCAN": 0.0}}], "lowest_form_over_the_lowest_state_of_Pd_here_eV": {"r²SCAN": 0.0, "PBEsol": 0.0, "RPBE": 0.0}}, {"defect": "Pd in place of Cu, with one Cu vacancy", "searched": {"PET-MAD": {"starts": 20, "forms": 6, "paths": 8}, "r²SCAN": {"forms": 6, "paths": 2}}, "forms": [{"form": "A", "Pd": {"neighbours_A": {"Cu": [2.53, 2.53, 2.54, 2.54, 2.56, 2.57, 2.6, 2.6, 2.6, 2.6, 2.62]}, "next_atom_beyond_those_A": 3.48, "Voronoi_volume_A3": 13.0, "from_the_nearest_Cu_site_A": 0.09, "Bader_charge_e": -0.39}, "emptiest_Cu_site_before_it_was_emptied": {"neighbours_A": {"Cu": [2.53, 2.53, 2.53, 2.53, 2.53, 2.53, 2.53, 2.53, 2.53, 2.53, 2.53, 2.53]}, "next_atom_beyond_those_A": 3.58, "Voronoi_volume_A3": 11.4}, "nearest_atom_to_that_site_now_A": 2.44, "Pd_to_that_A": 2.44, "over_the_lowest_form_eV": {"r²SCAN": 0.0}}, {"form": "B", "Pd": {"neighbours_A": {"Cu": [2.57, 2.57, 2.57, 2.57, 2.57, 2.57, 2.57, 2.58, 2.58, 2.58, 2.58, 2.58]}, "next_atom_beyond_those_A": 3.57, "Voronoi_volume_A3": 12.1, "from_the_nearest_Cu_site_A": 0.01, "Bader_charge_e": -0.41}, "emptiest_Cu_site_before_it_was_emptied": {"neighbours_A": {"Cu": [2.53, 2.53, 2.53, 2.53, 2.53, 2.53, 2.53, 2.53, 2.53, 2.53, 2.53, 2.53]}, "next_atom_beyond_those_A": 3.58, "Voronoi_volume_A3": 11.4}, "nearest_atom_to_that_site_now_A": 2.48, "Pd_to_that_A": 6.68, "over_the_lowest_form_eV": {"r²SCAN": 0.02}}, {"form": "C", "Pd": {"neighbours_A": {"Cu": [2.56, 2.56, 2.56, 2.56, 2.57, 2.57, 2.57, 2.57, 2.57, 2.57, 2.57, 2.57]}, "next_atom_beyond_those_A": 3.57, "Voronoi_volume_A3": 12.0, "from_the_nearest_Cu_site_A": 0.01, "Bader_charge_e": -0.43}, "emptiest_Cu_site_before_it_was_emptied": {"neighbours_A": {"Cu": [2.53, 2.53, 2.53, 2.53, 2.53, 2.53, 2.53, 2.53, 2.53, 2.53, 2.53, 2.53]}, "next_atom_beyond_those_A": 3.58, "Voronoi_volume_A3": 11.4}, "nearest_atom_to_that_site_now_A": 2.5, "Pd_to_that_A": 3.57, "over_the_lowest_form_eV": {"r²SCAN": 0.04}}], "lowest_form_over_the_lowest_state_of_Pd_here_eV": {"r²SCAN": 1.12, "PBEsol": 1.23, "RPBE": 0.98}, "main_hops": [{"hop": 1, "between_forms": ["A", "A"], "atoms_that_move_A": [["Pd", 2.36]], "Pd_at_the_top": {"neighbours_A": {"Cu": [2.42, 2.42, 2.42, 2.42, 2.74, 2.74, 2.74, 2.74]}, "next_atom_beyond_those_A": 3.29, "Voronoi_volume_A3": 15.0, "Bader_charge_e": -0.29}, "top_over_its_two_ends_eV": {"r²SCAN": [0.95, 0.95]}, "top_over_the_lowest_form_eV": {"r²SCAN": 0.95}}], "lowest_route_in_any_direction": {"hops_in_a_repeat": 5, "repeat_A": 2.53, "highest_hop": 1, "migration_barrier_eV": {"r²SCAN": 0.95, "PBEsol": 0.98, "RPBE": 0.84}}}, {"defect": "Pd as an interstitial, or on a site beside an interstitial Cu atom", "not_calculated": "The learned potential put this defect's forms, and any routes that it found, over 1 eV above another's."}], "at_the_interface": [{"defect": "Pd on a site", "searched": {"PET-MAD": {"starts": 26, "forms": 10}, "r²SCAN": {"forms": 6}}, "forms": [{"form": "A", "Pd": {"height_A": -1.2, "neighbours_A": {"Si": [2.33], "Cu": [2.56, 2.56, 2.56, 2.57, 2.57, 2.57, 2.57, 2.57, 2.57]}, "next_atom_beyond_those_A": 3.45, "Voronoi_volume_A3": 12.6, "from_the_nearest_Cu_site_A": 0.03, "Bader_charge_e": -0.76}, "over_the_lowest_form_eV": {"r²SCAN": 0.0}}, {"form": "B", "Pd": {"height_A": -0.9, "neighbours_A": {"Si": [2.51, 2.61, 2.97], "Cu": [2.55, 2.59, 2.59, 2.6, 2.6, 2.61, 2.69, 2.71, 2.71], "C": [2.74]}, "next_atom_beyond_those_A": 3.69, "Voronoi_volume_A3": 12.9, "from_the_nearest_Cu_site_A": 0.11, "Bader_charge_e": -0.46}, "over_the_lowest_form_eV": {"r²SCAN": 0.03}}, {"form": "C", "Pd": {"height_A": -1.07, "neighbours_A": {"Si": [2.35], "Cu": [2.55, 2.56, 2.56, 2.57, 2.58, 2.59, 2.6, 2.62, 2.66]}, "next_atom_beyond_those_A": 3.03, "Voronoi_volume_A3": 12.9, "from_the_nearest_Cu_site_A": 0.06, "Bader_charge_e": -0.65}, "over_the_lowest_form_eV": {"r²SCAN": 0.04}}], "lowest_form_over_the_lowest_state_of_Pd_here_eV": {"r²SCAN": 0.0, "PBEsol": 0.0, "RPBE": 0.0}}, {"defect": "Pd in place of Cu, with one Cu vacancy", "searched": {"PET-MAD": {"starts": 240, "forms": 208, "paths": 382}, "r²SCAN": {"forms": 32, "paths": 20, "further_tops_looked_at": 18}}, "forms": [{"form": "A", "Pd": {"height_A": -0.9, "neighbours_A": {"Si": [2.5, 2.61, 2.98], "Cu": [2.53, 2.57, 2.62, 2.63, 2.65, 2.67, 2.69, 2.69], "C": [2.72]}, "next_atom_beyond_those_A": 3.66, "Voronoi_volume_A3": 14.1, "from_the_nearest_Cu_site_A": 0.1, "Bader_charge_e": -0.43}, "emptiest_Cu_site_before_it_was_emptied": {"height_A": -1.07, "neighbours_A": {"Cu": [2.47, 2.51, 2.51, 2.54, 2.55, 2.56, 2.57, 2.57, 2.58], "Si": [2.6, 2.74]}, "next_atom_beyond_those_A": 3.11, "Voronoi_volume_A3": 12.4}, "nearest_atom_to_that_site_now_A": 2.41, "Pd_to_that_A": 2.54, "over_the_lowest_form_eV": {"r²SCAN": 0.0}}, {"form": "B", "Pd": {"height_A": -0.9, "neighbours_A": {"Si": [2.54, 2.57, 2.98], "Cu": [2.58, 2.59, 2.6, 2.61, 2.61, 2.64, 2.68, 2.69, 2.7], "C": [2.74]}, "next_atom_beyond_those_A": 3.69, "Voronoi_volume_A3": 12.9, "from_the_nearest_Cu_site_A": 0.13, "Bader_charge_e": -0.46}, "emptiest_Cu_site_before_it_was_emptied": {"height_A": -1.07, "neighbours_A": {"Cu": [2.47, 2.51, 2.51, 2.54, 2.55, 2.56, 2.57, 2.57, 2.58], "Si": [2.6, 2.74]}, "next_atom_beyond_those_A": 3.11, "Voronoi_volume_A3": 12.4}, "nearest_atom_to_that_site_now_A": 2.38, "Pd_to_that_A": 4.28, "over_the_lowest_form_eV": {"r²SCAN": 0.01}}, {"form": "C", "Pd": {"height_A": -0.91, "neighbours_A": {"Si": [2.48, 2.69, 2.93], "Cu": [2.56, 2.6, 2.6, 2.61, 2.61, 2.65, 2.67, 2.68, 2.72], "C": [2.74]}, "next_atom_beyond_those_A": 3.66, "Voronoi_volume_A3": 13.0, "from_the_nearest_Cu_site_A": 0.14, "Bader_charge_e": -0.45}, "emptiest_Cu_site_before_it_was_emptied": {"height_A": -1.07, "neighbours_A": {"Cu": [2.47, 2.51, 2.51, 2.54, 2.55, 2.56, 2.57, 2.57, 2.58], "Si": [2.6, 2.74]}, "next_atom_beyond_those_A": 3.11, "Voronoi_volume_A3": 12.4}, "nearest_atom_to_that_site_now_A": 2.36, "Pd_to_that_A": 4.46, "over_the_lowest_form_eV": {"r²SCAN": 0.03}}, {"form": "D", "Pd": {"height_A": -1.12, "neighbours_A": {"Si": [2.35], "Cu": [2.52, 2.54, 2.56, 2.59, 2.6, 2.61, 2.61, 2.61]}, "next_atom_beyond_those_A": 3.17, "Voronoi_volume_A3": 14.2, "from_the_nearest_Cu_site_A": 0.08, "Bader_charge_e": -0.64}, "emptiest_Cu_site_before_it_was_emptied": {"height_A": -1.07, "neighbours_A": {"Cu": [2.47, 2.51, 2.51, 2.54, 2.55, 2.56, 2.57, 2.57, 2.58], "Si": [2.6, 2.74]}, "next_atom_beyond_those_A": 3.11, "Voronoi_volume_A3": 12.4}, "nearest_atom_to_that_site_now_A": 2.42, "Pd_to_that_A": 2.49, "over_the_lowest_form_eV": {"r²SCAN": 0.08}}, {"form": "E", "Pd": {"height_A": -0.93, "neighbours_A": {"Si": [2.5, 2.73, 2.74], "Cu": [2.52, 2.56, 2.58, 2.61, 2.63, 2.67, 2.67, 2.74]}, "next_atom_beyond_those_A": 3.15, "Voronoi_volume_A3": 13.8, "from_the_nearest_Cu_site_A": 0.33, "Bader_charge_e": -0.49}, "emptiest_Cu_site_before_it_was_emptied": {"height_A": -1.16, "neighbours_A": {"Si": [2.39], "Cu": [2.47, 2.49, 2.52, 2.52, 2.53, 2.54, 2.54, 2.55, 2.57]}, "next_atom_beyond_those_A": 3.22, "Voronoi_volume_A3": 12.3}, "nearest_atom_to_that_site_now_A": 2.26, "Pd_to_that_A": 2.26, "over_the_lowest_form_eV": {"r²SCAN": 0.15}}], "lowest_form_over_the_lowest_state_of_Pd_here_eV": {"r²SCAN": 0.94, "PBEsol": 1.03, "RPBE": 0.88}, "main_hops": [{"hop": 1, "between_forms": ["one that isn't listed", "one that isn't listed"], "atoms_that_move_A": [["Cu", 2.67]], "Cu_at_the_top": {"height_A": -1.04, "neighbours_A": {"Cu": [2.32, 2.4, 2.41], "Si": [2.4]}, "next_atom_beyond_those_A": 2.7, "Voronoi_volume_A3": 15.0, "Bader_charge_e": -0.01}, "top_over_the_lowest_form_eV": {"r²SCAN": 0.87}}, {"hop": 2, "between_forms": ["one that isn't listed", "one that isn't listed"], "atoms_that_move_A": [["Cu", 2.6]], "Cu_at_the_top": {"height_A": -1.04, "neighbours_A": {"Cu": [2.29, 2.36], "Pd": [2.39], "Si": [2.41]}, "next_atom_beyond_those_A": 2.75, "Voronoi_volume_A3": 15.5, "Bader_charge_e": 0.03}, "top_over_the_lowest_form_eV": {"r²SCAN": 0.87}}, {"hop": 3, "between_forms": ["E", "one that isn't listed"], "atoms_that_move_A": [["Cu", 2.49]], "Cu_at_the_top": {"height_A": -2.06, "neighbours_A": {"Cu": [2.34, 2.36, 2.36, 2.37, 2.62, 2.72, 2.83], "Pd": [2.73]}, "next_atom_beyond_those_A": 3.26, "Voronoi_volume_A3": 14.8, "Bader_charge_e": 0.1}, "top_over_the_lowest_form_eV": {"r²SCAN": 0.88}}, {"hop": 4, "between_forms": ["D", "E"], "atoms_that_move_A": [["Pd", 2.2]], "Pd_at_the_top": {"height_A": -0.97, "neighbours_A": {"Si": [2.37], "Cu": [2.41, 2.46, 2.47]}, "next_atom_beyond_those_A": 2.79, "Voronoi_volume_A3": 15.9, "Bader_charge_e": -0.49}, "top_over_its_two_ends_eV": {"r²SCAN": [0.8, 0.73]}, "top_over_the_lowest_form_eV": {"r²SCAN": 0.88}}], "lowest_route_along_[-101]": {"hops_in_a_repeat": 29, "repeat_A": {"[-101]": 8.85, "[1-21]": 2.19}, "highest_hop": 4, "migration_barrier_eV": {"r²SCAN": 0.88, "PBEsol": 0.93, "RPBE": 0.75}}, "lowest_route_along_[1-21]": {"hops_in_a_repeat": 29, "repeat_A": {"[-101]": 8.85, "[1-21]": 2.19}, "highest_hop": 4, "migration_barrier_eV": {"r²SCAN": 0.88, "PBEsol": 0.93, "RPBE": 0.75}}}, {"defect": "Pd as an interstitial, or on a site beside an interstitial Cu atom", "not_calculated": "The learned potential put this defect's forms, and any routes that it found, over 1 eV above another's."}], "result": {"in the perfect crystal": {"carried_in_r²SCAN_by": "Pd in place of Cu, with one Cu vacancy", "activation_energy_eV": {"r²SCAN": 2.07, "PBEsol": 2.2, "RPBE": 1.82}}, "along [-101]": {"carried_in_r²SCAN_by": "Pd in place of Cu, with one Cu vacancy", "activation_energy_eV": {"r²SCAN": 1.82, "PBEsol": 1.96, "RPBE": 1.64}}, "along [1-21]": {"carried_in_r²SCAN_by": "Pd in place of Cu, with one Cu vacancy", "activation_energy_eV": {"r²SCAN": 1.82, "PBEsol": 1.96, "RPBE": 1.64}}, "segregation_energy_eV_negative_if_bound": {"r²SCAN": -0.26, "PBEsol": -0.26, "RPBE": -0.26}, "easiest_top_over_the_lowest_state_in_the_perfect_crystal_eV": {"r²SCAN": 1.56, "PBEsol": 1.7, "RPBE": 1.37}, "easiest_direction_less_the_perfect_crystal_eV": {"r²SCAN": -0.25, "PBEsol": -0.25, "RPBE": -0.19}, "agreement": "The methods agree on the sign. In r²SCAN, PBEsol and RPBE the activation energy is lower along the interface. They span 0.06 eV, or 24% of the largest.", "with_the_segregation_energy_counted": {"about": "That difference plus the segregation energy is the change in the activation energy of the flux of Pd, while it's dilute and in equilibrium with the perfect crystal. A strongly bound one soon fills its sites, and then gains less.", "easiest_direction_less_the_perfect_crystal_eV": {"r²SCAN": -0.51, "PBEsol": -0.5, "RPBE": -0.45}, "agreement": "The methods agree on the sign. In r²SCAN, PBEsol and RPBE that flux has a lower activation energy along the interface. They span 0.06 eV, or 12% of the largest."}, "log10_rates": {"about": "The common logarithm of (kT/h) exp(−E/kT), per second, with that activation energy as E. The prefactor is assumed, and entropies and correlation are left out, so it may be off by a few powers of ten.", "at_100_C": {"easiest direction": {"r²SCAN": -11.7, "PBEsol": -13.6, "RPBE": -9.3, "spread": 4.3}, "perfect crystal": {"r²SCAN": -15.1, "PBEsol": -16.8, "RPBE": -11.7, "spread": 5.1}}, "at_400_C": {"easiest direction": {"r²SCAN": -0.5, "PBEsol": -1.5, "RPBE": 0.9, "spread": 2.4}, "perfect crystal": {"r²SCAN": -2.4, "PBEsol": -3.3, "RPBE": -0.5, "spread": 2.8}}}}, "structures": {"of": "Pd in place of Cu, with one Cu vacancy, at the interface, relaxed in r²SCAN", "cell_A": [[8.8487, 2.1895, 0.0], [-6.3205, 6.5684, 0.0], [0.0, 0.0, 24.6907]], "interface_at_z_A": 12.35, "symbols": "Si Si Si Si Si Si Si Si Si C C C C C C C C C Cu Cu Cu Cu Cu Cu Cu Cu Cu Cu Cu Cu Cu Si Si Si Si Si Si Si Si Si C C C C C C C C C Si Si Si Si Si Si Si Si Si C C C C C C C C C Si Si Si Si Si Si Si Si Si C C C C C C C C C Cu Cu Cu Cu Cu Cu Cu Cu Cu Cu Cu Cu Cu Cu Cu Cu Cu Cu Cu Cu Cu Cu Cu Cu Cu Cu Cu Cu Cu Cu Cu Cu Cu Cu Cu Cu Cu Cu Cu Cu Cu Cu Cu Cu Cu Cu Cu Cu Cu Cu Cu Cu Cu Cu Cu Cu Cu Cu Cu Cu Cu Cu Cu Cu Cu Cu Cu Cu Cu Cu Cu Cu Cu Cu Cu Cu Pd", "lowest_form_A": [[-2.1, 2.19, 21.06], [-6.31, 6.56, 21.04], [0.85, 2.91, 21.06], [-4.21, 4.38, 21.06], [-3.35, 7.3, 21.06], [3.8, 3.65, 21.06], [-1.25, 5.11, 21.08], [5.92, 1.46, 21.06], [1.69, 5.83, 21.06], [-0.83, 3.4, 21.69], [1.28, 1.2, 21.67], [2.11, 4.13, 21.62], [-2.94, 5.59, 21.69], [4.23, 1.94, 21.62], [5.06, 4.87, 21.62], [0.01, 6.33, 21.69], [7.19, 2.69, 21.67], [2.94, 7.06, 21.67], [5.03, 4.46, 23.58], [3.69, 6.58, 23.55], [-6.31, 6.56, 23.5], [-1.25, 2.24, 23.5], [-2.57, 4.43, 23.49], [-3.74, 6.54, 23.5], [1.32, 2.08, 23.55], [-0.01, 4.31, 23.49], [-1.18, 6.58, 23.49], [3.9, 2.17, 23.58], [2.48, 4.3, 23.58], [1.23, 6.54, 23.5], [6.4, 2.28, 23.55], [2.95, 0.74, 13.45], [-1.24, 5.05, 13.4], [-0.4, 8.03, 13.44], [0.84, 2.92, 13.45], [1.7, 5.84, 13.43], [-6.3, 6.56, 13.45], [3.8, 3.63, 13.48], [-4.19, 4.37, 13.43], [6.76, 4.36, 13.46], [4.23, 1.93, 14.12], [-0.0, 6.31, 14.05], [7.18, 2.66, 14.12], [2.11, 4.13, 14.1], [2.97, 7.04, 14.1], [1.27, 1.22, 14.11], [5.07, 4.85, 14.1], [-2.92, 5.59, 14.07], [-0.84, 3.38, 14.14], [-2.93, 5.59, 15.99], [-0.83, 3.39, 16.01], [0.01, 6.32, 15.98], [1.27, 1.21, 16.0], [2.12, 4.13, 16.01], [2.97, 7.04, 15.99], [4.23, 1.94, 16.02], [5.07, 4.86, 16.01], [7.18, 2.66, 16.0], [-1.67, 6.8, 16.63], [0.43, 4.62, 16.63], [1.27, 7.53, 16.61], [2.54, 2.43, 16.63], [3.38, 5.35, 16.63], [-4.62, 6.08, 16.62], [5.49, 3.16, 16.63], [-2.52, 3.89, 16.63], [-0.41, 1.69, 16.64], [-2.52, 3.89, 18.53], [-0.41, 1.7, 18.52], [0.43, 4.62, 18.53], [-4.62, 6.08, 18.52], [2.54, 2.43, 18.53], [3.38, 5.35, 18.53], [-1.67, 6.8, 18.53], [5.49, 3.16, 18.53], [1.27, 7.53, 18.51], [-1.25, 5.1, 19.16], [0.85, 2.91, 19.15], [1.69, 5.84, 19.15], [-3.36, 7.29, 19.15], [3.8, 3.64, 19.14], [-4.21, 4.38, 19.15], [-0.4, 8.02, 19.15], [-2.09, 2.19, 19.15], [-6.31, 6.56, 19.14], [6.31, 3.67, 0.91], [5.04, 5.87, 0.91], [-5.05, 5.86, 0.9], [-0.01, 1.46, 0.91], [-1.28, 3.66, 0.88], [-2.51, 5.86, 0.88], [2.55, 1.46, 0.91], [1.25, 3.63, 0.91], [0.01, 5.82, 0.88], [5.09, 1.46, 0.91], [3.8, 3.66, 0.92], [2.52, 5.83, 0.91], [1.28, 8.02, 0.91], [7.58, 2.93, 2.97], [-2.53, 2.94, 2.97], [-3.78, 5.14, 2.97], [1.27, 0.75, 2.97], [-0.01, 2.93, 2.97], [-1.26, 5.12, 2.96], [-2.51, 7.31, 2.97], [2.53, 2.93, 2.98], [1.26, 5.11, 2.97], [0.01, 7.3, 2.97], [5.06, 2.93, 2.98], [3.8, 5.13, 2.98], [2.53, 7.31, 2.97], [-2.53, 4.41, 5.04], [-3.78, 6.6, 5.04], [1.26, 2.21, 5.03], [0.0, 4.4, 5.05], [-1.25, 6.59, 5.05], [3.8, 2.21, 5.04], [2.53, 4.39, 5.04], [1.27, 6.58, 5.04], [6.32, 2.2, 5.04], [5.05, 4.4, 5.03], [3.8, 6.59, 5.03], [-6.32, 6.59, 5.03], [-1.27, 2.22, 5.04], [-1.27, 3.68, 7.11], [-2.52, 5.87, 7.12], [2.54, 1.49, 7.1], [1.28, 3.67, 7.12], [0.0, 5.86, 7.13], [5.06, 1.49, 7.13], [3.8, 3.67, 7.12], [2.54, 5.85, 7.1], [1.26, 8.05, 7.08], [6.31, 3.68, 7.1], [5.05, 5.86, 7.1], [-5.05, 5.87, 7.08], [-0.0, 1.49, 7.07], [-0.01, 2.96, 9.15], [-1.26, 5.16, 9.21], [-2.51, 7.32, 9.19], [2.55, 2.95, 9.2], [1.26, 5.13, 9.18], [-0.0, 7.33, 9.18], [5.07, 2.96, 9.2], [3.79, 5.13, 9.18], [2.53, 7.32, 9.12], [7.58, 2.96, 9.12], [-2.54, 2.97, 9.16], [-3.79, 5.14, 9.15], [1.26, 0.77, 9.11], [1.2, 2.26, 11.21], [-0.05, 4.45, 11.28], [2.49, 4.47, 11.33], [1.27, 6.6, 11.2], [6.37, 2.18, 11.23], [5.09, 4.46, 11.35], [3.83, 6.62, 11.21], [-6.32, 6.61, 11.13], [-1.29, 2.23, 11.2], [-2.5, 4.48, 11.28], [-3.84, 6.6, 11.18], [3.81, 2.17, 11.45]], "top_of_the_easiest_route_A": [[-2.1, 2.19, 21.06], [-6.31, 6.56, 21.04], [0.85, 2.91, 21.06], [-4.21, 4.38, 21.06], [-3.35, 7.3, 21.06], [3.8, 3.65, 21.06], [-1.25, 5.11, 21.08], [5.92, 1.46, 21.06], [1.69, 5.83, 21.06], [-0.83, 3.4, 21.69], [1.28, 1.2, 21.67], [2.11, 4.13, 21.62], [-2.94, 5.59, 21.69], [4.23, 1.94, 21.62], [5.06, 4.87, 21.62], [0.01, 6.33, 21.69], [7.19, 2.69, 21.67], [2.94, 7.06, 21.67], [5.03, 4.46, 23.58], [3.69, 6.58, 23.55], [-6.31, 6.56, 23.5], [-1.25, 2.24, 23.5], [-2.57, 4.43, 23.49], [-3.74, 6.54, 23.5], [1.32, 2.08, 23.55], [-0.01, 4.31, 23.49], [-1.18, 6.58, 23.49], [3.9, 2.17, 23.58], [2.48, 4.3, 23.58], [1.23, 6.54, 23.5], [6.4, 2.28, 23.55], [2.96, 0.72, 13.46], [-1.26, 5.11, 13.41], [-0.43, 8.01, 13.46], [0.85, 2.9, 13.43], [1.68, 5.8, 13.47], [-6.31, 6.56, 13.43], [3.8, 3.64, 13.47], [-4.19, 4.36, 13.44], [6.76, 4.37, 13.44], [4.21, 1.94, 14.13], [0.0, 6.32, 14.12], [7.17, 2.66, 14.1], [2.11, 4.11, 14.12], [2.95, 7.03, 14.07], [1.27, 1.2, 14.11], [5.07, 4.85, 14.11], [-2.94, 5.58, 14.11], [-0.83, 3.41, 14.08], [-2.94, 5.58, 16.0], [-0.83, 3.4, 15.99], [0.01, 6.31, 16.02], [1.27, 1.2, 16.0], [2.12, 4.12, 16.02], [2.96, 7.04, 15.99], [4.22, 1.94, 16.02], [5.07, 4.85, 16.01], [7.17, 2.66, 15.99], [-1.68, 6.8, 16.64], [0.43, 4.61, 16.63], [1.27, 7.53, 16.62], [2.53, 2.42, 16.64], [3.38, 5.34, 16.63], [-4.63, 6.07, 16.62], [5.49, 3.15, 16.63], [-2.52, 3.88, 16.63], [-0.42, 1.7, 16.62], [-2.52, 3.89, 18.53], [-0.41, 1.7, 18.52], [0.43, 4.61, 18.54], [-4.63, 6.07, 18.52], [2.54, 2.42, 18.53], [3.38, 5.34, 18.53], [-1.68, 6.8, 18.54], [5.49, 3.16, 18.53], [1.27, 7.53, 18.52], [-1.26, 5.1, 19.17], [0.85, 2.9, 19.15], [1.69, 5.84, 19.15], [-3.36, 7.28, 19.15], [3.8, 3.64, 19.14], [-4.21, 4.38, 19.15], [-0.4, 8.02, 19.15], [-2.09, 2.18, 19.15], [-6.31, 6.56, 19.14], [6.32, 3.68, 0.91], [5.05, 5.88, 0.9], [-5.04, 5.87, 0.9], [-0.01, 1.46, 0.9], [-1.28, 3.66, 0.88], [-2.5, 5.87, 0.88], [2.56, 1.47, 0.91], [1.26, 3.63, 0.9], [0.02, 5.83, 0.88], [5.1, 1.47, 0.91], [3.8, 3.66, 0.92], [2.53, 5.83, 0.91], [1.29, 8.03, 0.9], [7.6, 2.94, 2.97], [-2.52, 2.95, 2.96], [-3.77, 5.15, 2.96], [1.28, 0.76, 2.97], [0.0, 2.94, 2.96], [-1.25, 5.14, 2.96], [-2.5, 7.32, 2.97], [2.54, 2.94, 2.97], [1.28, 5.12, 2.97], [0.03, 7.31, 2.97], [5.08, 2.94, 2.98], [3.81, 5.14, 2.97], [2.55, 7.32, 2.97], [-2.51, 4.42, 5.03], [-3.77, 6.6, 5.03], [1.28, 2.22, 5.02], [0.01, 4.41, 5.03], [-1.23, 6.6, 5.05], [3.82, 2.22, 5.03], [2.55, 4.41, 5.02], [1.29, 6.6, 5.04], [6.34, 2.22, 5.04], [5.07, 4.42, 5.03], [3.82, 6.61, 5.02], [-6.3, 6.6, 5.03], [-1.26, 2.23, 5.03], [-1.25, 3.71, 7.1], [-2.49, 5.89, 7.12], [2.56, 1.5, 7.07], [1.3, 3.68, 7.07], [0.03, 5.87, 7.13], [5.09, 1.51, 7.12], [3.82, 3.69, 7.1], [2.58, 5.88, 7.07], [1.28, 8.06, 7.11], [6.33, 3.7, 7.09], [5.08, 5.89, 7.1], [-5.04, 5.88, 7.09], [0.0, 1.51, 7.06], [0.01, 3.0, 9.12], [-1.21, 5.18, 9.23], [-2.51, 7.38, 9.15], [2.57, 2.96, 9.14], [1.38, 5.11, 9.09], [0.04, 7.32, 9.2], [5.09, 2.98, 9.19], [3.86, 5.17, 9.16], [2.54, 7.33, 9.17], [7.58, 2.98, 9.12], [-2.5, 3.0, 9.17], [-3.77, 5.2, 9.16], [1.25, 0.82, 9.1], [1.21, 2.46, 11.17], [-1.52, 6.75, 11.33], [3.79, 2.32, 11.32], [2.75, 4.44, 11.28], [6.34, 2.14, 11.23], [5.19, 4.47, 11.37], [3.85, 6.68, 11.22], [-6.33, 6.64, 11.12], [-1.24, 2.24, 11.2], [-2.46, 4.49, 11.27], [-3.9, 6.76, 11.19], [0.59, 5.6, 11.38]]}, "run_times": ["search for forms and paths on the learned potential PET-MAD, 17 runs (107 to 163 atoms): 2 to 4,101 s each on 8 vCPUs (AMD EPYC, Intel Xeon).", "search for forms and paths on the learned potential PET-MAD, 2 runs (162 to 164 atoms): 1,466 to 7,757 s each on 16 vCPUs (AMD EPYC).", "force constants on the learned potential PET-MAD, from which DFT's optimiser starts, 19 runs (162 to 163 atoms): 48 to 441 s each on 8 vCPUs (AMD EPYC, Intel Xeon).", "r²SCAN relaxations of forms, paths and saddles in the DFT code, 23 runs (162 to 163 atoms): 9 to 134 s each on one H100.", "r²SCAN single point, with a search for lower electronic states, in the DFT code, 17 runs (107 to 163 atoms): 32 to 63 s each on one H100.", "PBEsol stresses of the perfect crystal, for its lattice, in the DFT code (1 atoms): 4 s on 16 vCPUs (AMD EPYC).", "PBEsol single point, with a search for lower electronic states, in the DFT code, 6 runs (162 to 163 atoms): 25 to 31 s each on one H100.", "RPBE stresses of the perfect crystal, for its lattice, in the DFT code (1 atoms): 5 s on 16 vCPUs (AMD EPYC).", "RPBE single point, with a search for lower electronic states, in the DFT code, 6 runs (162 to 163 atoms): 26 to 37 s each on one H100.", "r²SCAN single point, with a search for lower electronic states, in the DFT code (163 atoms): 45 s on one H200.", "PBEsol single point, with a search for lower electronic states, in the DFT code (163 atoms): 28 s on one H200.", "RPBE single point, with a search for lower electronic states, in the DFT code (163 atoms): 33 s on one H200.", "r²SCAN relaxations of forms, paths and saddles in the DFT code, 8 runs (107 to 108 atoms): 165 to 440 s each on 8 vCPUs (AMD EPYC, AMD EPYC 9755).", "PBEsol single point, with a search for lower electronic states, in the DFT code, 5 runs (107 to 108 atoms): 364 to 647 s each on 8 vCPUs (AMD EPYC, AMD EPYC 9755).", "RPBE single point, with a search for lower electronic states, in the DFT code, 5 runs (107 to 108 atoms): 389 to 903 s each on 8 vCPUs (AMD EPYC, AMD EPYC 9755).", "r²SCAN single point, with a search for lower electronic states, in the DFT code (108 atoms): 371 s on 16 vCPUs (AMD EPYC)."]}